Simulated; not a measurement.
{"formula": "PtPTe", "space_group": "Pbcn", "property": "effective masses", "method": {"name": "r²SCAN+rVV10 without spin–orbit coupling or phonons, as the bare bands' conductivity masses, averaged over each edge's carriers at 300 K", "program": "The DFT code and BoltzTraP2 26.3.1", "known_error": "In our tests against HSE06 with spin–orbit coupling, r²SCAN's mean masses were 8% off for the electrons of 12 semiconductors and 13% off for the holes of nine, which were mostly too light."}, "notes": ["The layers lie in the bc plane.", "A carrier's mass is the harmonic mean over directions.", "The distance to the next band is the least at one k-point, among the states within 0.1 eV of the edge.", "Spin–orbit coupling on its heavy atoms can change the masses markedly.", "Coordinates of k are in the reciprocal axes of the conventional cell.", "The remaining notes are on the crystal's structure and ground state.", "Without spin–orbit coupling, a narrow gap in r²SCAN+rVV10 of a compound of Sb, Te, Hg or Tl can be too wide as well as too narrow."], "structure": {"cell": {"a": 14.835, "b": 6.038, "c": 6.099}, "sites": [["Pt", "8d", 0.1014, 0.2301, 0.1422], ["P", "8d", 0.0729, 0.1158, 0.7879], ["Te", "8d", 0.1539, 0.3692, 0.5268]], "relaxed_in": "r²SCAN+rVV10", "starting_structure": "a guess, made by putting other elements into a known structure and scaling its cell"}, "values": {"electron_mass_mₑ": 0.99, "electron_masses_by_direction_mₑ": {"along c": 0.45, "along b": 2.0, "along a": 3.1}, "electron_mass_within_layers_mₑ": 0.74, "electron_density_of_states_mass_mₑ": 2.0, "effective_density_of_conduction_states_at_300_K_per_cm3": 7.1e+19, "conduction_bottom_at": "near k = (0, 0.07, 0)", "distance_to_the_next_conduction_band_eV": 0.0, "hole_mass_mₑ": 1.2, "hole_masses_by_direction_mₑ": {"along a": 0.54, "along c": 3.2, "along b": 4.0}, "hole_mass_within_layers_mₑ": 3.6, "hole_density_of_states_mass_mₑ": 2.8, "effective_density_of_valence_states_at_300_K_per_cm3": 1.1e+20, "valence_top_at": "near k = (0, 0.07, 0)", "distance_to_the_next_valence_band_eV": 0.0}, "ground_state": {"method": "r²SCAN+rVV10", "program": "dft", "energy_above_hull_meV_per_atom": 196, "magnetic_order": "none"}, "run_times": {"this_property": ["r²SCAN+rVV10 single point with band energies, 6 runs (24 atoms, 18 k-points): from 13 s (bands at 27 k-points) to 81 s (bands at 320 k-points) on 16 vCPUs (AMD EPYC), summing to 5.2 min.", "r²SCAN+rVV10 single point with band energies (24 atoms, 18 k-points, bands at 1 k-point): 15 s on 4 vCPUs (AMD EPYC).", "BoltzTraP2, band interpolation and Boltzmann transport (24 atoms, 9 bands, 658 irreducible k-points): 11 s on 4 vCPUs (AMD EPYC).", "Together these used 85 vCPU-minutes."]}}